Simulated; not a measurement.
{"material": "I4₁md NbAs(001) on Fm-3m PbSe(100)", "family": "metals on semiconductors and insulators", "design": {"substrate": "PbSe", "film": "NbAs", "fit": 1}, "method": "One abrupt interface between two stoichiometric slabs in vacuum, at 0 K, with the film strained to the substrate. The bulk runs that line the slabs up are on that build too, but HSE06's edges are from an earlier one, and keep the places that they have there against the middle of r²SCAN+rVV10's gap. Indices are on the axes of each space group's standard setting. Each crystal was relaxed beforehand in r²SCAN+rVV10 in VASP. The learned potential PET-MAD ranked its faces and endings, and with D3 chose the arrangement, and but for magnetic metals and some other magnets set the film's thinning and inner displacements and each slab's far face, which DFT holds as they are. On earlier builds of our DFT code (PAW, 480 eV, dipole correction), r²SCAN+rVV10 first relaxed up to 6 Å on each side of the interface, and the same atoms of each slab alone, for up to three pairs of endings. The reported pair is the one that then had the highest work of separation less the cost of its two cuts, which is the potential's less what the bare slabs gain in DFT. The (001) of NbAs is cut with its metal outermost. Wherever its bare slab's outer plane isn't yet wholly of As, the method starts that slab again with its outer bilayer slid and turned over, so that each Nb lies over an atom of As in the next bilayer, and each As over one of Nb. The film is then joined to the substrate again. PET-MAD, with D3, tries 48 placings of the two relaxed slabs as rigid bodies, and r²SCAN+rVV10 relaxes the best. That cell ends 0.15 J/m² above the first, so the first is reported. In the reported joined cell, NbAs's outer plane is still wholly of Nb. The other bare slab is the search's own, and may not be its lowest. Band edges are those of the unstrained bulk crystals in HSE06, plus any spin–orbit shift, lined up by the atoms' potentials in each slab's middle, and followed to the interface along any field there. The spin–orbit shifts of PbSe are HSE06's own, on that build. They're how far the whole zone's edges move, against the mean potential, when the coupling is turned on.", "check_against_measurements": {"summary": "The barriers were compared with published measurements on 249 pairs, whatever face was measured and with a pair's two barriers related by its measured gap, and were 0.45 eV off for electrons and 0.53 for holes (root mean square), with the largest misses on wide gaps. Their differences between two substrates under one metal beat predicting none, though for electrons only narrowly without the gaps of over 5 eV, but those between two metals on one substrate didn't: they were 0.44 eV off against 0.38, though 70% of those measured at 0.2 eV or more had the right sign. The works were compared with those of 62 pairs, mostly from liquid drops on ceramics or glass and then raised by 28% (the median by which the solid metals' calculated surface energies exceed their liquids' measured surface tensions), and were 0.76 J/m² too high on average, most of all on nitrides, SiC and diamond, and their differences were worse than predicting none (1.04 against 0.54 J/m²). The dipole is unchecked. Where two metals' barriers were calculated to differ by 0.65 eV or more, the measured difference was typically a third of that, so a ranking of metals is the calculation's, and may not hold in real contacts. The 25 electron barriers that were calculated at 0.6 eV or less, with 1.5 eV or more for holes, were 0.5 eV too low on average. About a fifth of the library was added after this comparison: most of its magnets, ordered alloys and semimetals, every crystal of over 24 atoms, and those with Pr, Nd or a noble gas. Eleven electron barriers with those metals, seven of them Cr's, were then 0.77 eV off, or 0.43 without Cr on BN, which was 2.2 eV too low. Three more were stopped unfinished.", "properties": {"electron barrier": {"bar": "missed, with an error in a change of substrate of 0.63 eV, against a bar of 0.40 and 1.31 for predicting no change", "least_change_taken_as_resolved": "0.65 eV"}, "hole barrier": {"bar": "missed, with an error in a change of substrate of 0.80 eV, against a bar of 0.40 and 1.71 for predicting no change", "least_change_taken_as_resolved": "0.8 eV"}}, "failed": {"a barrier's change between two metals on one substrate": "an error of 0.44 eV, against a bar of 0.40 and 0.38 for predicting no change", "work of separation": "an error in a change of 1.04 J/m², against a bar of 0.45 and 0.54 for predicting no change"}}, "known_limit": "Against measurements of liquid metals on crystals with a gap, this method's works of separation did worse than predicting no change. They are those of ideal, clean faces, and can be many times the measured ones, above all on diamond, SiC and nitrides. Our DFT code often warns that a k-mesh, which is shifted off Γ, lacks the crystal's symmetry. For 107 bulk crystals with that warning, the HSE06 gaps were within 0.1 eV of VASP's. Its effect on the slabs is untested.", "warnings": ["Nothing tests how far the two crystals would react in time, or whether this interface could be grown. Other faces, endings or oxygen contents can give very different values."], "caution": "Some of these results are doubtful; see the notes after them.", "substrate": {"formula": "PbSe", "space_group": "Fm-3m", "lattice_lengths_A": [6.145, 6.145, 6.145], "face": "(100)", "cells_in_the_ending": 1, "outer_planes_before_relaxing": "PbSe, PbSe at 3.1 Å", "on_the_relaxed_bare_face": "each element's outermost atom lies at a depth of 0.0 Å for Se and 0.1 Å for Pb", "hse06_gap_eV": 0.15, "r2scan_rvv10_gap_without_spin_orbit_coupling_eV": 0.57, "spin_orbit_coupling_included": true, "bare_ionisation_energy_eV": 4.52, "bare_electron_affinity_eV": 4.37}, "film": {"formula": "NbAs", "space_group": "I4_1md", "lattice_lengths_A": [3.454, 3.454, 11.718], "face": "(001)", "cells_in_the_ending": 1, "outer_planes_before_relaxing": "Nb, As at 1.0 Å, Nb at 2.9 Å", "on_the_relaxed_bare_face": "each element's outermost atom lies at a depth of 0.0 Å for As and 1.0 Å for Nb", "note": "The lattice lengths are the unstrained crystal's, and the bare levels the strained film's.", "bare_work_function_eV": 4.46}, "fit": "8 cells of NbAs(001) on 5 of PbSe(100), with [110] along [01-3], in 94.4 Å² and 144 atoms; the film is strained by −0.5% and −0.5% in the plane and +0.7% along its normal", "values": {"electron_barrier_eV": null, "hole_barrier_eV": null, "work_of_separation_J_per_m2": 0.63, "shortest_distance_across_A": null, "interface_dipole_eV": null}, "standard_errors": {"electron_barrier_eV": null, "hole_barrier_eV": null, "interface_dipole_eV": null}, "definitions": {"electron_barrier_eV": "The substrate's conduction edge less the Fermi level.", "hole_barrier_eV": "The Fermi level less the substrate's valence edge.", "work_of_separation_J_per_m2": "The energy to part the interface into two relaxed slabs, with the film still strained.", "shortest_distance_across_A": "The shortest distance between an atom of the substrate and one of the film.", "interface_dipole_eV": "How far joining raises the film's levels against the substrate's, from where a common vacuum level puts them.", "standard_errors": "Rough allowances for tied endings, a field in a slab, charge in r²SCAN's bands or a semimetal's gap on the k-mesh. They aren't statistical, and leave out the method's own error."}, "search": ["the learned potential PET-MAD, with D3's dispersion, relaxed 32 placings, and has a work of separation of 2.57 J/m² for this one, against its own bare slabs", "PbSe ends, before relaxing and in one cell of its face, in PbSe, PbSe at 3.1 Å", "NbAs ends, before relaxing and in one cell of its face, in Nb, As at 1.0 Å, Nb at 2.9 Å"], "other_endings": [], "bonding": null, "structure": {"cell_A": [[4.345, 8.69, 0.0], [-8.69, 4.345, 0.0], [0.0, 0.0, 48.0]], "symbols": "Pb Se Pb Se Pb Se Pb Se Pb Se Pb Se Pb Se Pb Se Pb Se Pb Se Pb Se Pb Se Pb Se Pb Se Pb Se Pb Se Pb Se Pb Se Pb Se Pb Se Pb Se Pb Se Pb Se Pb Se Pb Se Pb Se Pb Se Pb Se Pb Se Pb Se Pb Se Pb Se Pb Se Pb Se Pb Se Pb Se Pb Se Pb Se Pb Se Pb Se As Nb As Nb As Nb As Nb As Nb As Nb As Nb As Nb As Nb As Nb As Nb As Nb As Nb As Nb As Nb As Nb As Nb As Nb As Nb As Nb As Nb As Nb As Nb As Nb As Nb As Nb As Nb As Nb As Nb As Nb As Nb As Nb", "substrate_atoms": 80, "positions_from_the_learned_potential_A": [[-2.18, 6.52, 7.08], [-4.35, 4.34, 7.06], [-4.35, 4.34, 9.96], [-2.18, 6.51, 9.97], [-2.17, 6.52, 13.17], [-4.35, 4.35, 13.17], [-4.35, 4.35, 16.24], [-2.17, 6.52, 16.24], [-2.17, 6.52, 19.31], [-4.35, 4.35, 19.31], [-4.35, 4.35, 22.39], [-2.17, 6.52, 22.39], [-2.16, 6.58, 25.39], [-4.35, 4.32, 25.33], [-1.38, 2.59, 28.6], [-0.53, 5.37, 29.12], [-2.18, 10.86, 7.08], [-4.35, 8.68, 7.06], [-4.35, 8.69, 9.96], [-2.18, 10.86, 9.97], [-2.17, 10.86, 13.17], [-4.35, 8.69, 13.17], [-4.35, 8.69, 16.24], [-2.17, 10.86, 16.24], [-2.17, 10.86, 19.31], [-4.35, 8.69, 19.31], [-4.35, 8.69, 22.39], [-2.17, 10.86, 22.39], [-2.17, 10.92, 25.41], [-4.36, 8.66, 25.34], [-3.09, 6.72, 28.6], [-0.06, 9.01, 29.52], [-6.52, 6.52, 7.08], [-4.35, 13.03, 7.06], [4.34, 8.69, 9.96], [-6.52, 6.51, 9.97], [-6.52, 6.52, 13.17], [0.0, 0.0, 13.17], [0.0, 0.0, 16.24], [-6.52, 6.52, 16.24], [-6.52, 6.52, 19.31], [0.0, 0.0, 19.31], [0.0, 0.0, 22.39], [-6.52, 6.52, 22.39], [-6.51, 6.59, 25.47], [-4.33, 13.03, 25.34], [-2.34, 12.03, 28.61], [-3.94, 3.95, 29.14], [2.17, 6.52, 7.08], [-0.0, 4.34, 7.06], [-0.0, 4.34, 9.96], [2.17, 6.51, 9.97], [2.17, 6.52, 13.17], [0.0, 4.35, 13.17], [0.0, 4.35, 16.24], [2.17, 6.52, 16.24], [2.17, 6.52, 19.31], [0.0, 4.35, 19.31], [0.0, 4.35, 22.39], [2.17, 6.52, 22.39], [2.17, 6.6, 25.37], [0.03, 4.31, 25.35], [-6.57, 6.82, 29.05], [-3.69, 9.45, 29.15], [-2.18, 2.17, 7.08], [-0.0, 8.68, 7.06], [-0.0, 8.69, 9.96], [-2.18, 2.17, 9.97], [-2.17, 2.17, 13.17], [0.0, 8.69, 13.17], [0.0, 8.69, 16.24], [-2.17, 2.17, 16.24], [-2.17, 2.17, 19.31], [0.0, 8.69, 19.31], [0.0, 8.69, 22.39], [-2.17, 2.17, 22.39], [-2.19, 2.22, 25.39], [0.0, 8.66, 25.39], [2.22, 5.98, 28.64], [3.58, 8.55, 29.15], [-3.86, 4.12, 40.94], [-6.03, 5.2, 40.0], [-4.4, 5.74, 38.0], [-5.49, 3.57, 37.02], [-6.04, 5.19, 35.05], [-3.86, 4.1, 34.05], [-2.23, 4.66, 32.08], [-3.39, 2.4, 31.16], [-1.69, 8.46, 40.94], [-3.85, 9.55, 40.0], [-2.23, 10.09, 38.0], [-3.32, 7.92, 37.02], [-3.89, 9.55, 35.06], [-1.73, 8.44, 34.16], [-0.06, 9.0, 32.36], [-1.07, 6.91, 31.15], [1.57, 9.55, 40.94], [-0.6, 10.64, 40.0], [-3.32, 2.48, 38.0], [-0.06, 9.0, 37.02], [-0.61, 10.64, 35.07], [1.61, 9.57, 34.15], [-1.16, 1.46, 32.13], [2.04, 8.01, 31.17], [0.49, 1.94, 40.94], [-1.68, 3.03, 40.0], [-0.06, 3.57, 38.0], [-1.14, 1.4, 37.02], [-1.67, 3.06, 35.06], [0.48, 1.95, 34.09], [-6.58, 6.83, 32.13], [-7.72, 4.69, 31.13], [-0.6, 5.2, 40.94], [-2.77, 6.29, 40.0], [-1.14, 6.83, 38.0], [-2.23, 4.66, 37.02], [-2.79, 6.26, 35.06], [-0.6, 5.22, 34.05], [1.07, 5.75, 32.09], [-0.03, 3.62, 31.11], [2.66, 6.29, 40.94], [0.49, 7.38, 40.0], [2.12, 7.92, 38.0], [1.03, 5.74, 37.02], [0.48, 7.36, 35.07], [2.66, 6.3, 34.06], [-4.41, 11.17, 32.08], [-5.44, 8.97, 31.14], [-2.77, 11.72, 40.94], [3.75, 8.46, 40.0], [-7.66, 4.66, 38.0], [-4.4, 11.18, 37.02], [3.77, 8.45, 35.06], [-2.78, 11.71, 34.06], [-5.54, 3.56, 32.1], [-2.15, 10.0, 31.18], [-4.94, 7.38, 40.94], [1.58, 4.12, 40.0], [-5.49, 9.0, 38.0], [-6.57, 6.83, 37.02], [1.56, 4.12, 35.05], [-4.95, 7.37, 34.09], [-3.31, 7.85, 32.13], [-4.43, 5.7, 31.11]], "relaxed_positions_A": [[-2.18, 6.52, 7.08], [-4.35, 4.34, 7.06], [-4.35, 4.34, 9.96], [-2.18, 6.51, 9.97], [-2.17, 6.52, 13.17], [-4.35, 4.35, 13.17], [-4.35, 4.35, 16.24], [-2.17, 6.52, 16.24], [-2.17, 6.52, 19.31], [-4.35, 4.35, 19.31], [-4.35, 4.35, 22.39], [-2.17, 6.52, 22.39], [-2.14, 6.5, 25.33], [-4.35, 4.35, 25.36], [-1.36, 2.58, 28.57], [-0.56, 5.36, 29.13], [-2.18, 10.86, 7.08], [-4.35, 8.68, 7.06], [-4.35, 8.69, 9.96], [-2.18, 10.86, 9.97], [-2.17, 10.86, 13.17], [-4.35, 8.69, 13.17], [-4.35, 8.69, 16.24], [-2.17, 10.86, 16.24], [-2.17, 10.86, 19.31], [-4.35, 8.69, 19.31], [-4.35, 8.69, 22.39], [-2.17, 10.86, 22.39], [-2.17, 10.84, 25.32], [-4.35, 8.69, 25.37], [-3.13, 6.75, 28.56], [-0.06, 9.01, 29.54], [-6.52, 6.52, 7.08], [-4.35, 13.03, 7.06], [4.34, 8.69, 9.96], [-6.52, 6.51, 9.97], [-6.52, 6.52, 13.17], [0.0, 0.0, 13.17], [0.0, 0.0, 16.24], [-6.52, 6.52, 16.24], [-6.52, 6.52, 19.31], [0.0, 0.0, 19.31], [0.0, 0.0, 22.39], [-6.52, 6.52, 22.39], [-6.51, 6.54, 25.38], [-4.33, 13.04, 25.37], [-2.34, 12.1, 28.56], [-3.91, 3.97, 29.14], [2.17, 6.52, 7.08], [-0.0, 4.34, 7.06], [-0.0, 4.34, 9.96], [2.17, 6.51, 9.97], [2.17, 6.52, 13.17], [0.0, 4.35, 13.17], [0.0, 4.35, 16.24], [2.17, 6.52, 16.24], [2.17, 6.52, 19.31], [0.0, 4.35, 19.31], [0.0, 4.35, 22.39], [2.17, 6.52, 22.39], [2.19, 6.56, 25.31], [0.01, 4.34, 25.37], [-6.58, 6.83, 29.0], [-3.69, 9.5, 29.15], [-2.18, 2.17, 7.08], [-0.0, 8.68, 7.06], [-0.0, 8.69, 9.96], [-2.18, 2.17, 9.97], [-2.17, 2.17, 13.17], [0.0, 8.69, 13.17], [0.0, 8.69, 16.24], [-2.17, 2.17, 16.24], [-2.17, 2.17, 19.31], [0.0, 8.69, 19.31], [0.0, 8.69, 22.39], [-2.17, 2.17, 22.39], [-2.2, 2.18, 25.33], [-0.0, 8.68, 25.41], [2.21, 5.91, 28.61], [3.58, 8.51, 29.15], [-3.86, 4.12, 40.96], [-6.03, 5.2, 40.02], [-4.41, 5.74, 38.02], [-5.49, 3.57, 37.04], [-6.03, 5.2, 35.06], [-3.87, 4.1, 34.06], [-2.23, 4.66, 32.08], [-3.39, 2.43, 31.18], [-1.69, 8.46, 40.96], [-3.86, 9.55, 40.02], [-2.23, 10.09, 38.02], [-3.32, 7.92, 37.04], [-3.89, 9.54, 35.08], [-1.73, 8.44, 34.17], [-0.06, 9.0, 32.36], [-1.07, 6.88, 31.17], [1.57, 9.55, 40.96], [-0.6, 10.64, 40.02], [-3.32, 2.48, 38.02], [-0.06, 9.0, 37.04], [-0.61, 10.64, 35.09], [1.61, 9.56, 34.17], [-1.18, 1.48, 32.13], [2.04, 8.0, 31.2], [0.48, 1.94, 40.96], [-1.69, 3.03, 40.02], [-0.06, 3.57, 38.02], [-1.15, 1.4, 37.04], [-1.68, 3.06, 35.07], [0.48, 1.95, 34.1], [-6.58, 6.83, 32.1], [-7.73, 4.69, 31.16], [-0.6, 5.2, 40.96], [-2.77, 6.29, 40.02], [-1.15, 6.83, 38.02], [-2.23, 4.66, 37.04], [-2.79, 6.26, 35.07], [-0.6, 5.22, 34.06], [1.1, 5.76, 32.09], [-0.05, 3.62, 31.13], [2.66, 6.29, 40.96], [0.49, 7.38, 40.02], [2.11, 7.92, 38.02], [1.03, 5.74, 37.04], [0.49, 7.36, 35.09], [2.66, 6.3, 34.09], [-4.41, 11.18, 32.1], [-5.43, 8.97, 31.15], [-2.78, 11.72, 40.96], [3.74, 8.46, 40.02], [-7.66, 4.66, 38.02], [-4.41, 11.18, 37.04], [3.76, 8.46, 35.08], [-2.78, 11.71, 34.09], [-5.57, 3.55, 32.09], [-2.16, 10.0, 31.2], [-4.95, 7.38, 40.96], [1.57, 4.12, 40.02], [-5.49, 9.0, 38.02], [-6.58, 6.83, 37.04], [1.56, 4.12, 35.06], [-4.95, 7.37, 34.1], [-3.29, 7.84, 32.13], [-4.43, 5.69, 31.14]], "largest_force_eV_per_A": 0.026}, "notes_on_the_results": {"warnings": ["Spin–orbit coupling may close or invert PbSe's gap, so its edges may be out by a few tenths of an eV.", "The Fermi level has reached r²SCAN's own valence band, whose carriers hold it back, so the barriers are less sure. The edges are read just behind the relaxed atoms.", "The joined cell has rearranged, moving an atom of Se in PbSe by 3.7 Å, and another search could end elsewhere.", "Alone, the slab of NbAs has rearranged, moving an atom of Nb by 2.1 Å. Its bare levels are that slab's, and the work is measured against it.", "The new slab is one more start, and not a search of the face's reconstructions, and the second joined cell is one more placing. A lower joined cell would have a higher work, and could have another line-up and dipole. The comparison with measurements had each search's own bare slabs and joined cell, so it doesn't test a work that is found this way.", "The two joined cells are within 0.15 J/m² of each other, so either may form.", "The comparison with measurements had no search of the whole zone, and took every spin–orbit shift from r²SCAN, so it doesn't test how the edges of PbSe are found here."], "why_null": "Values of electron_barrier_eV, hole_barrier_eV, shortest_distance_across_A, interface_dipole_eV and bonding that aren't known to be sound are left out."}, "run_times": ["structure search with the learned potential PET-MAD and D3 (144 atoms): 740 s on 16 vCPUs (AMD EPYC).", "r²SCAN+rVV10 potentials and edges of a bulk crystal in our DFT code (2 atoms): 4 s on 16 vCPUs (AMD EPYC).", "HSE06 band edges of a bulk crystal in our DFT code (2 atoms): 6 s on 16 vCPUs (AMD EPYC).", "r²SCAN+rVV10 relaxation of a slab in our DFT code, 3 runs (64 to 144 atoms): 41 to 352 s each on 16 vCPUs (AMD EPYC).", "r²SCAN+rVV10 single point of a slab in our DFT code (144 atoms): 651 s on 60 vCPUs (Intel Xeon).", "r²SCAN+rVV10 single point of a slab in our DFT code, 2 runs (64 to 80 atoms): 69 to 70 s each on 16 vCPUs (AMD EPYC).", "r²SCAN+rVV10 single point of a slab in our DFT code, 2 runs (144 atoms): 151 to 209 s each on 32 vCPUs (AMD EPYC).", "r²SCAN+rVV10 single point of a slab in our DFT code (80 atoms): 45 s on 16 vCPUs (AMD EPYC).", "r²SCAN+rVV10 single point of a slab in our DFT code, 2 runs (64 atoms): 108 to 114 s each on 8 vCPUs (AMD EPYC, Intel Xeon).", "potentials and band edges of a bulk crystal in our DFT code, in r²SCAN+rVV10 (2 atoms): 12 s on 16 vCPUs (Intel Xeon).", "r²SCAN+rVV10 relaxation of a slab in our DFT code (64 atoms): 138 s on 8 vCPUs (AMD EPYC).", "search of a film's placings with the learned potential PET-MAD and D3 (144 atoms): 51 s on 16 vCPUs (Intel Xeon).", "r²SCAN+rVV10 relaxation of a slab in our DFT code (144 atoms): 216 s on 16 vCPUs (AMD EPYC).", "HSE06 band edges of PbSe, at listed points and over the zone, in our DFT code (2 atoms): 9 s on 16 vCPUs (Intel Xeon).", "HSE06 band edges of PbSe over the zone, without and with spin–orbit coupling, each started from r²SCAN, in our DFT code (2 atoms): 41 s on 16 vCPUs (Intel Xeon)."]}